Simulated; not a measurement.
{"property": "segregation of a dopant, solute or vacancy to a planar fault", "host": "W", "host_structure": "bcc", "fault": "top of the slip by 1/2[1 -1 1] on (1 1 0)", "guest": "Re on a site of W", "series": ["Guests on sites of W at the top of the slip by 1/2[1 -1 1] on (1 1 0) in bcc W"], "definition": "A segregation energy is that of the cell with the guest at a site, less that with it at the reference, 10.2 Å from the fault's middle. A negative one means that the fault binds the guest. The crystal has slipped by 0.50 of the vector, where its energy is highest, so a negative one lowers the barrier to slip.", "method": "r²SCAN, with plane waves and PAW, in a fixed periodic cell of 120 sites, in which the faults lie 23 Å apart and the guest 9.0 Å from its images. The learned potential PET-MAD, which knows no charge, relaxed 15 starts, with the guest or its neighbours pushed off each site. r²SCAN relaxed every atom, from each ideal site, keeping each start's symmetry, with each atomic plane's centre held sideways. The plane waves faded out smoothly about a cutoff of 420 eV, with Gaussian smearing of 0.2 eV, and energies are taken to zero width. It was relaxed on 4×3×1 k-points, and its energy is on 7×6×2 (generalised). The DFT code's search for lower electronic states ran on each final structure, on the coarser mesh, and included magnetic ones. PBEsol and RPBE repeated the main sites as single points on r²SCAN's structures, at 330 and 330 eV. The structures were scaled by 0.995 for PBEsol and 1.009 for RPBE, which brings the pure host to that functional's own volume. There is no spin–orbit coupling, and no vibration or temperature. Neighbours are listed out to 3.35 Å, or to 1.22 times the nearest one's distance if that is more.", "known_errors": "These segregation energies haven't been checked against measurements. Wider or longer cells, or denser k-meshes, moved the energies of ten substitutional solutes in nonmagnetic elemental metals by 0.005 eV (5%) on average, and at most by 0.02. Larger cells weren't tried in compounds. A search with three times the starts and no symmetry changed one of 13 cases drawn at random, none of them an interstitial, by over 0.01 eV. That was Ni in TiN, by 0.06, which can leave its site in several directions. A metal's expansion is an estimate, corrected by the finer mesh's stress and a guessed stiffness, and can differ by 0.05 Å from its relaxed structure's.", "segregation_energy_on_the_site_nearest_the_fault's_middle_eV": {"r2SCAN": -0.218, "PBEsol": -0.234, "RPBE": -0.227}, "agreement": "The methods agree on the sign. They span 0.016, or 7% of their mean size.", "sites": [{"height_ang": -1.22, "segregation_energy_eV": {"r2SCAN": -0.218, "PBEsol": -0.234, "RPBE": -0.227}, "r2SCAN": {"without_the_guest": {"neighbours_ang": "6 W at 2.744, 2 W at 2.796, 4 W at 3.169", "bader_charge_e": 0.0}, "neighbours_ang": "2 W at 2.688, 2 W at 2.721, 2 W at 2.739, 2 W at 2.813, 2 W at 3.128, 2 W at 3.159", "move_off_the_site_ang": 0.06, "bader_charge_e": -0.68, "segregation_on_the_coarser_mesh_eV": -0.217}}, {"height_ang": -3.46, "segregation_energy_eV": {"r2SCAN": -0.114, "PBEsol": -0.115, "RPBE": -0.112}, "r2SCAN": {"without_the_guest": {"neighbours_ang": "2 W at 2.738, 6 W at 2.744, 2 W at 3.164, 4 W at 3.169", "bader_charge_e": 0.0}, "neighbours_ang": "4 W at 2.736, 4 W at 2.740, 3 W at 3.157, 3 W at 3.161", "move_off_the_site_ang": 0.0, "bader_charge_e": -0.7, "segregation_on_the_coarser_mesh_eV": -0.113}}, {"height_ang": -5.69, "segregation_energy_eV": {"r2SCAN": -0.031}, "r2SCAN": {"without_the_guest": {"neighbours_ang": "2 W at 2.738, 6 W at 2.744, 4 W at 3.166, 2 W at 3.169", "bader_charge_e": 0.0}, "neighbours_ang": "2 W at 2.732, 6 W at 2.739, 2 W at 3.156, 4 W at 3.162", "move_off_the_site_ang": 0.0, "bader_charge_e": -0.71, "segregation_on_the_coarser_mesh_eV": -0.031}}, {"height_ang": -7.93, "segregation_energy_eV": {"r2SCAN": -0.002}, "r2SCAN": {"without_the_guest": {"neighbours_ang": "8 W at 2.745, 6 W at 3.169", "bader_charge_e": 0.0}, "neighbours_ang": "8 W at 2.739, 6 W at 3.162", "move_off_the_site_ang": 0.0, "bader_charge_e": -0.72, "segregation_on_the_coarser_mesh_eV": 0.004}}, {"height_ang": -10.18, "role": "the reference", "stands_at_eV": 0.0, "r2SCAN": {"without_the_guest": {"neighbours_ang": "8 W at 2.744, 6 W at 3.169", "bader_charge_e": 0.0}, "neighbours_ang": "8 W at 2.739, 6 W at 3.162", "move_off_the_site_ang": 0.0, "bader_charge_e": -0.71}}], "change_in_the_fault's_energy_for_each_percent_of_those_sites_mJ_per_m2": {"about": "It's an estimate for dilute guests spread at random, with no segregation. One part sums the energies on the 6 atomic planes of W nearest the fault, and is uncertain by about 0.7, from the reference alone. The other is from the clean fault's energies in the DFT code under biaxial strains of ±2%, as each per cent changes the lattice by −0.023%, taken as alike along all axes.", "r2SCAN": -16.8, "its_parts": {"from_the_sites": -16.4, "from_the_lattice": -0.4}}, "relaxation_volume_at_the_reference_from_the_cell's_pressure_r2SCAN_ang3": -1.1, "clean_fault_r2SCAN": {"energy_mJ_per_m2": 1942, "expansion_along_the_normal_ang": 0.18, "volume_for_each_site_ang3": 16.04}, "perfect_crystal_r2SCAN": {"space_group": "Im-3m (229)", "unstrained_cell_to_which_the_indices_refer": {"a_ang": 3.169, "b_ang": 3.169, "c_ang": 3.169, "alpha": 90.0, "beta": 90.0, "gamma": 90.0}, "bulk_modulus_at_fixed_shape_and_sites_GPa": 319}, "structures_r2SCAN": {"about": "The atoms are those nearest the guest, in Å from it, with z along the fault's normal.", "cell_ang": [[7.318, -5.175, 0.0], [1.83, 10.35, 0.0], [0.457, -1.294, 22.59]], "at_a_height_of_-1.22_ang": ["Re 0.000 0.000 0.000", "W -0.913 -1.290 -2.174", "W 0.916 1.292 -2.173", "W 0.907 -2.563 0.078", "W -0.904 2.565 0.078", "W -2.737 0.004 0.052", "W 2.739 -0.002 0.053", "W -1.361 0.009 2.461", "W 1.363 -0.006 2.462", "W -1.830 1.297 -2.180", "W 1.833 -1.295 -2.180", "W -1.825 -2.575 0.073", "W 1.828 2.577 0.074", "W -0.458 -2.604 2.516", "W 0.460 2.606 2.518", "W -2.283 2.593 2.506", "W 2.287 -2.591 2.505", "W 0.001 0.001 -4.409", "W -0.001 -3.876 -2.172", "W 0.004 3.878 -2.171", "W -3.657 -1.293 -2.174", "W 3.659 1.295 -2.174", "W 3.661 -2.586 0.069", "W 4.110 0.006 2.493", "W -3.198 -2.589 2.507", "W 3.201 2.590 2.507", "W 0.457 -1.288 4.730", "W -0.454 1.290 4.731"], "at_the_reference": ["Re 0.000 0.000 0.000", "W -0.913 -1.291 -2.234", "W 0.913 1.292 -2.234", "W 0.913 -2.582 0.000", "W -0.913 -1.291 2.237", "W -0.912 2.583 0.000", "W 2.740 0.001 0.000", "W -2.740 0.000 -0.001", "W 0.913 1.292 2.238", "W -1.826 1.292 -2.234", "W -1.825 -2.581 -0.001", "W 1.826 -1.291 -2.234", "W 1.826 2.582 0.000", "W -1.826 1.292 2.236", "W 1.827 -1.291 2.237", "W 0.000 0.000 4.477", "W 0.000 0.000 -4.478", "W 0.001 3.879 -2.237", "W 3.657 1.294 -2.237", "W -3.657 -1.293 -2.237", "W 0.000 -3.879 -2.237", "W 0.000 -3.878 2.240", "W -3.657 -1.293 2.240", "W 3.657 1.294 2.240", "W 0.001 3.879 2.240", "W -3.659 2.588 -0.001"]}, "run_times": ["r²SCAN relaxation of the perfect crystal, in the DFT code (1 atoms): 11 s on 8 vCPUs (AMD EPYC).", "r²SCAN single points of the perfect crystal, in the DFT code (10 atoms): 65 s on 8 vCPUs (AMD EPYC).", "r²SCAN relaxations and single points along a slip, in the DFT code (10 atoms): 634 s on 16 vCPUs (AMD EPYC).", "a search of a guest's sites and forms on the learned potential PET-MAD (120 atoms): 42 s on 16 vCPUs (AMD EPYC).", "r²SCAN runs of the wide cell without a guest, in the DFT code, 2 runs (120 atoms): 361 to 864 s each on 16 vCPUs (AMD EPYC, AMD EPYC 9755).", "r²SCAN relaxation and single point of a guest at one site, in the DFT code, 5 runs (120 atoms): 1,974 to 4,940 s each on 16 vCPUs (Intel Xeon 6975P-C, Intel Xeon Platinum 8259CL).", "PBEsol search for the perfect crystal's volume, in the DFT code (1 atoms): 5 s on 8 vCPUs (AMD EPYC).", "PBEsol single points on r²SCAN's structures, in the DFT code, 3 runs (120 atoms): 712 to 1,359 s each on 16 vCPUs (Intel Xeon).", "RPBE search for the perfect crystal's volume, in the DFT code (1 atoms): 5 s on 8 vCPUs (AMD EPYC).", "RPBE single points on r²SCAN's structures, in the DFT code, 3 runs (120 atoms): 551 to 745 s each on 16 vCPUs (AMD EPYC, Intel Xeon 6975P-C)."]}